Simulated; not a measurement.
{"material": "Pna2₁ ZnGeN₂(010) on I-42d CuBSe₂(101)", "family": "junctions of semiconductors and insulators", "design": {"substrate": "CuBSe2", "film": "ZnGeN2", "fit": 1}, "method": "One abrupt interface between two stoichiometric slabs in vacuum, at 0 K, with the film strained to the substrate. Indices are on the axes of each space group's standard setting. Each crystal was relaxed beforehand in r²SCAN+rVV10 in VASP. The learned potential PET-MAD ranked its faces and endings, and with D3 chose the arrangement, and but for magnetic metals and some other magnets set the film's thinning and inner displacements and each slab's far face, which DFT holds as they are. r²SCAN+rVV10 in our DFT code (PAW, 480 eV, dipole correction) relaxed up to 6 Å on each side of the interface, and the same atoms of each slab alone, for up to three pairs of endings. The values are those of the pair with the highest work of separation less the cost of its two cuts, which is the potential's less what the bare slabs gain in DFT. Band edges are those of the unstrained bulk crystals in HSE06, plus any spin–orbit shift from r²SCAN in VASP, lined up by the atoms' potentials in each slab's middle, and followed to the interface along any field there.", "check_against_measurements": {"summary": "The valence offsets were compared with published measurements on 103 pairs, whatever face was measured, and the conduction offsets on 40, many of them derived from measured gaps. They were 0.91 and 0.93 eV off (root mean square). Half of the valence offsets were within 0.38 eV, but 19 missed by over 1 eV, and the worst by 3.9 eV. Sorted afterwards, those with a face that is said to be made neutral by a partly filled plane, or with a warning of a field, did no better than predicting no change, and those with a gap of over 6 eV were about 1.2 eV off. The work and the dipole are unchecked. About a fifth of the library was added after this comparison: most of its magnets, ordered alloys and semimetals, every crystal of over 24 atoms, and those with Pr, Nd or a noble gas.", "properties": {"valence offset": {"bar": "missed, with a mean error in a change of 0.92 eV, against a bar of 0.35 and 1.76 for predicting no change", "least_change_taken_as_resolved": "0.95 eV"}, "conduction offset": {"bar": "missed, with a mean error in a change of 0.70 eV, against a bar of 0.35 and 1.42 for predicting no change", "least_change_taken_as_resolved": "0.95 eV"}}}, "known_limit": "Our DFT code often warns that a k-mesh, which is shifted off Γ, lacks the crystal's symmetry. For 107 bulk crystals with that warning, the HSE06 gaps were within 0.1 eV of VASP's. Its effect on the slabs is untested.", "warnings": ["Nothing tests how far the two crystals would react in time, or whether this interface could be grown. Other faces, endings or oxygen contents can give very different values."], "substrate": {"formula": "CuBSe2", "space_group": "I-42d", "lattice_lengths_A": [5.273, 5.273, 9.643], "face": "(101)", "cells_in_the_ending": 1, "outer_planes_before_relaxing": "Cu, Se at 0.6 Å, Cu at 1.2 Å, Se at 1.9 Å", "on_the_relaxed_bare_face": "each element's outermost atom lies at a depth of 0.0 Å for Se, 0.3 Å for Cu and 1.9 Å for B", "hse06_gap_eV": 2.34, "r2scan_rvv10_gap_without_spin_orbit_coupling_eV": 1.66, "spin_orbit_coupling_included": true, "bare_ionisation_energy_eV": 5.24, "bare_electron_affinity_eV": 2.9}, "film": {"formula": "ZnGeN2", "space_group": "Pna2_1", "lattice_lengths_A": [5.439, 6.42, 5.182], "face": "(010)", "cells_in_the_ending": 1, "outer_planes_before_relaxing": "ZnGeN₂, ZnGeN₂ at 1.7 Å", "on_the_relaxed_bare_face": "each element's outermost atom lies at a depth of 0.0 Å for N, 0.3 Å for Zn and 0.4 Å for Ge", "note": "The lattice lengths are the unstrained crystal's, and the bare levels the strained film's.", "hse06_gap_eV": 3.26, "r2scan_rvv10_gap_without_spin_orbit_coupling_eV": 2.27, "spin_orbit_coupling_included": true, "bare_ionisation_energy_eV": 6.99, "bare_electron_affinity_eV": 3.72}, "fit": "2 cells of ZnGeN₂(010) on 2 of CuBSe₂(101), with [001] along [010], in 58.0 Å² and 160 atoms; the film is strained by +1.8% and +1.0% in the plane and −0.8% along its normal", "values": {"valence_offset_eV": -1.78, "conduction_offset_eV": -0.86, "work_of_separation_J_per_m2": 1.19, "shortest_distance_across_A": 1.96, "interface_dipole_eV": -0.03, "alignment": "staggered (type II), with the lower conduction edge in ZnGeN₂ and the higher valence edge in CuBSe₂"}, "standard_errors": {}, "definitions": {"valence_offset_eV": "The film's valence edge less the substrate's.", "conduction_offset_eV": "The film's conduction edge less the substrate's.", "work_of_separation_J_per_m2": "The energy to part the interface into two relaxed slabs, with the film still strained.", "shortest_distance_across_A": "The shortest distance between an atom of the substrate and one of the film.", "interface_dipole_eV": "How far joining raises the film's levels against the substrate's, from where a common vacuum level puts them."}, "search": ["the learned potential PET-MAD, with D3's dispersion, relaxed 128 placings of 4 pairs of endings, and has a work of separation of 1.18 J/m² for this one", "CuBSe₂ ends, before relaxing and in one cell of its face, in Cu, Se at 0.6 Å, Cu at 1.2 Å, Se at 1.9 Å", "ZnGeN₂ ends, before relaxing and in one cell of its face, in ZnGeN₂, ZnGeN₂ at 1.7 Å"], "other_endings": ["in the same DFT with ZnGeN₂ ending in another arrangement of the same planes, which ranks 0.13 J/m² behind: valence offset −1.33 eV, conduction offset −0.41 eV, dipole +0.38 eV and work of separation 1.10 J/m², with a bare ionisation energy of 6.95 eV for ZnGeN₂ and N–Cu nearest across (its joined cell's furthest atom, of Cu, moved 0.47 Å)", "in the same DFT with CuBSe₂ ending in Se, B at 0.4 Å, Se at 0.9 Å, B at 1.5 Å and ZnGeN₂ ending in another arrangement of the same planes, which ranks 0.18 J/m² behind: valence offset −1.51 eV, conduction offset −0.59 eV, dipole −0.30 eV and work of separation 1.05 J/m², with a bare ionisation energy of 5.74 eV for CuBSe₂, a bare ionisation energy of 6.95 eV for ZnGeN₂ and N–B nearest across (its joined cell's furthest atom, of N, moved 0.27 Å)"], "bonding": "shortest distance across 1.96 Å (N–Cu, the film's atom first); contacts within 1.17 times their covalent radii and 0.7 Å of both atoms' shortest: N–Cu 6.9 per nm² at 1.96–2.08 Å, Ge–Cu 1.7 per nm² at 2.32 Å, Zn–Cu 1.7 per nm² at 2.51 Å, Ge–Se 1.7 per nm² at 2.53 Å, Zn–Se 1.7 per nm² at 2.61 Å", "structure": {"cell_A": [[5.273, 0.0, 0.0], [0.0, 10.991, 0.0], [0.0, 0.0, 50.4]], "symbols": "Se B Se B Se Cu Se Cu Se B Se B Se Cu Se Cu Se B Se B Se Cu Se Cu Se B Se B Se Cu Se Cu Se B Se B Se Cu Se Cu Se B Se B Se Cu Se Cu Se B Se B Se Cu Se Cu Se B Se B Se Cu Se Cu N Ge Zn N N Zn Ge N N Ge Zn N N Zn Ge N N Ge Zn N N Zn Ge N N Ge Zn N N Zn Ge N N Ge Zn N N Zn Ge N N Ge Zn N N Zn Ge N N Ge Zn N N Zn Ge N N Ge Zn N N Zn Ge N N Ge Zn N N Zn Ge N N Ge Zn N N Zn Ge N N Ge Zn N N Zn Ge N N Ge Zn N N Zn Ge N", "substrate_atoms": 64, "positions_from_the_learned_potential_A": [[3.92, 0.52, 6.97], [2.93, 1.99, 7.86], [3.73, 3.81, 7.67], [5.27, 10.91, 8.39], [1.24, 1.63, 8.79], [5.22, 3.47, 9.52], [1.57, 5.07, 10.14], [2.64, 1.29, 10.68], [3.95, 3.1, 11.49], [2.63, 4.66, 11.87], [1.08, 0.86, 12.44], [5.27, 2.55, 13.02], [1.32, 4.12, 13.38], [2.64, 0.44, 14.17], [4.2, 2.13, 14.75], [2.64, 3.82, 15.33], [1.32, 0.13, 16.12], [5.27, 1.7, 16.49], [1.08, 3.39, 17.06], [5.27, 5.08, 17.64], [3.96, 1.16, 18.01], [2.64, 2.97, 18.8], [4.2, 4.66, 19.36], [5.16, 0.76, 20.03], [1.24, 2.6, 20.64], [5.27, 4.2, 21.09], [3.69, 0.38, 21.88], [2.55, 2.23, 22.17], [3.82, 3.78, 22.51], [5.21, 0.01, 23.8], [1.58, 1.79, 23.95], [4.67, 2.63, 24.42], [1.28, 6.02, 6.97], [0.29, 7.49, 7.86], [1.09, 9.31, 7.67], [2.63, 5.41, 8.39], [3.87, 7.13, 8.79], [2.58, 8.97, 9.52], [4.2, 10.56, 10.14], [0.0, 6.79, 10.68], [1.32, 8.59, 11.49], [5.27, 10.15, 11.87], [3.71, 6.36, 12.44], [2.64, 8.05, 13.02], [3.96, 9.62, 13.38], [5.27, 5.93, 14.17], [1.56, 7.62, 14.75], [5.27, 9.31, 15.33], [3.96, 5.62, 16.12], [2.64, 7.2, 16.49], [3.71, 8.89, 17.06], [2.64, 10.58, 17.64], [1.32, 6.65, 18.01], [5.27, 8.46, 18.8], [1.57, 10.16, 19.4], [2.59, 6.28, 19.95], [3.92, 8.1, 20.68], [2.64, 9.69, 21.14], [1.13, 5.82, 21.73], [5.21, 7.45, 22.15], [1.21, 9.13, 22.57], [2.22, 5.82, 24.11], [4.36, 7.06, 23.94], [2.59, 8.45, 24.26], [0.84, 7.96, 43.43], [1.54, 6.41, 42.99], [4.24, 7.85, 43.13], [3.3, 6.12, 43.16], [0.67, 10.8, 41.82], [1.46, 8.95, 41.78], [4.07, 10.76, 41.72], [3.51, 8.99, 41.62], [3.52, 6.24, 40.2], [4.09, 8.02, 40.11], [1.45, 6.17, 40.07], [0.69, 8.08, 40.03], [3.32, 8.81, 38.61], [4.08, 10.72, 38.53], [1.45, 8.86, 38.52], [0.87, 10.64, 38.43], [0.87, 7.89, 37.02], [1.45, 6.11, 36.93], [4.08, 7.97, 36.92], [3.33, 6.06, 36.84], [0.69, 10.82, 35.43], [1.45, 8.91, 35.34], [4.08, 10.77, 35.34], [3.51, 8.99, 35.24], [3.51, 6.24, 33.84], [4.08, 8.02, 33.75], [1.45, 6.16, 33.74], [0.69, 8.07, 33.65], [3.32, 8.81, 32.24], [4.08, 10.72, 32.16], [1.45, 8.86, 32.15], [0.87, 10.64, 32.06], [0.87, 7.89, 30.65], [1.46, 6.11, 30.56], [4.08, 7.97, 30.58], [3.34, 6.07, 30.46], [0.67, 10.82, 29.05], [1.4, 8.91, 29.02], [4.06, 10.78, 29.0], [3.46, 9.0, 28.93], [3.52, 6.21, 27.44], [3.97, 8.0, 27.44], [1.47, 6.11, 27.31], [0.57, 7.99, 27.34], [3.07, 8.96, 26.1], [3.91, 10.72, 25.98], [1.23, 9.04, 26.03], [0.54, 10.65, 25.74], [0.84, 2.46, 43.43], [1.54, 0.92, 42.99], [4.24, 2.35, 43.13], [3.3, 0.63, 43.16], [0.67, 5.3, 41.82], [1.46, 3.45, 41.78], [4.07, 5.27, 41.72], [3.51, 3.5, 41.62], [3.52, 0.74, 40.2], [4.09, 2.53, 40.11], [1.45, 0.67, 40.07], [0.69, 2.58, 40.03], [3.32, 3.32, 38.61], [4.08, 5.22, 38.53], [1.45, 3.36, 38.52], [0.87, 5.14, 38.43], [0.87, 2.39, 37.02], [1.45, 0.61, 36.93], [4.08, 2.48, 36.92], [3.33, 0.57, 36.84], [0.69, 5.32, 35.43], [1.45, 3.41, 35.34], [4.08, 5.28, 35.34], [3.51, 3.5, 35.24], [3.51, 0.75, 33.84], [4.08, 2.53, 33.75], [1.45, 0.67, 33.74], [0.69, 2.57, 33.65], [3.32, 3.32, 32.24], [4.08, 5.22, 32.16], [1.45, 3.36, 32.15], [0.87, 5.14, 32.06], [0.87, 2.39, 30.65], [1.44, 0.62, 30.57], [4.09, 2.48, 30.58], [3.31, 0.58, 30.49], [0.72, 5.32, 29.04], [1.51, 3.42, 29.0], [4.12, 5.28, 28.97], [3.57, 3.5, 28.9], [3.46, 0.83, 27.54], [4.19, 2.55, 27.42], [1.4, 0.69, 27.34], [0.8, 2.59, 27.27], [3.56, 3.36, 25.9], [4.4, 5.22, 25.8], [1.69, 3.44, 25.83], [1.12, 5.13, 25.58]], "relaxed_positions_A": [[3.92, 0.52, 6.97], [2.93, 1.99, 7.86], [3.73, 3.81, 7.67], [5.27, 10.91, 8.39], [1.24, 1.63, 8.79], [5.22, 3.47, 9.52], [1.57, 5.07, 10.14], [2.64, 1.29, 10.68], [3.95, 3.1, 11.49], [2.63, 4.66, 11.87], [1.08, 0.86, 12.44], [5.27, 2.55, 13.02], [1.32, 4.12, 13.38], [2.64, 0.44, 14.17], [4.2, 2.13, 14.75], [2.64, 3.82, 15.33], [1.32, 0.13, 16.12], [5.27, 1.7, 16.49], [1.08, 3.39, 17.06], [5.27, 5.08, 17.64], [3.96, 1.16, 18.01], [2.64, 2.97, 18.8], [4.21, 4.65, 19.36], [5.16, 0.75, 20.02], [1.25, 2.59, 20.65], [5.28, 4.19, 21.09], [3.7, 0.37, 21.87], [2.55, 2.2, 22.18], [3.83, 3.77, 22.52], [5.17, 0.01, 23.82], [1.62, 1.73, 23.96], [4.72, 2.66, 24.42], [1.28, 6.02, 6.97], [0.29, 7.49, 7.86], [1.09, 9.31, 7.67], [2.63, 5.41, 8.39], [3.87, 7.13, 8.79], [2.58, 8.97, 9.52], [4.2, 10.56, 10.14], [0.0, 6.79, 10.68], [1.32, 8.59, 11.49], [5.27, 10.15, 11.87], [3.71, 6.36, 12.44], [2.64, 8.05, 13.02], [3.96, 9.62, 13.38], [5.27, 5.93, 14.17], [1.56, 7.62, 14.75], [5.27, 9.31, 15.33], [3.96, 5.62, 16.12], [2.64, 7.2, 16.49], [3.71, 8.89, 17.06], [2.64, 10.58, 17.64], [1.32, 6.65, 18.01], [5.27, 8.46, 18.8], [1.57, 10.16, 19.4], [2.59, 6.27, 19.95], [3.92, 8.09, 20.68], [2.65, 9.68, 21.13], [1.13, 5.82, 21.74], [5.21, 7.45, 22.15], [1.21, 9.13, 22.57], [2.2, 5.84, 24.14], [4.36, 7.07, 23.95], [2.62, 8.48, 24.29], [0.83, 7.96, 43.45], [1.53, 6.42, 43.01], [4.23, 7.85, 43.15], [3.29, 6.13, 43.18], [0.67, 10.8, 41.84], [1.46, 8.95, 41.8], [4.06, 10.77, 41.74], [3.51, 9.0, 41.64], [3.51, 6.24, 40.22], [4.08, 8.03, 40.12], [1.45, 6.17, 40.09], [0.69, 8.08, 40.05], [3.32, 8.81, 38.63], [4.08, 10.72, 38.55], [1.44, 8.86, 38.54], [0.87, 10.64, 38.45], [0.86, 7.89, 37.04], [1.44, 6.11, 36.95], [4.07, 7.97, 36.94], [3.32, 6.07, 36.86], [0.68, 10.82, 35.45], [1.44, 8.91, 35.36], [4.08, 10.77, 35.36], [3.5, 9.0, 35.26], [3.5, 6.25, 33.86], [4.08, 8.03, 33.77], [1.44, 6.17, 33.76], [0.68, 8.07, 33.67], [3.32, 8.81, 32.26], [4.08, 10.72, 32.18], [1.44, 8.86, 32.17], [0.87, 10.64, 32.08], [0.86, 7.89, 30.67], [1.45, 6.11, 30.57], [4.08, 7.97, 30.6], [3.33, 6.07, 30.48], [0.66, 10.82, 29.07], [1.4, 8.91, 29.02], [4.05, 10.78, 29.01], [3.45, 9.0, 28.94], [3.51, 6.21, 27.46], [3.96, 8.0, 27.45], [1.46, 6.11, 27.31], [0.56, 7.98, 27.36], [3.04, 8.97, 26.14], [3.89, 10.74, 25.96], [1.2, 9.04, 26.04], [0.53, 10.66, 25.77], [0.83, 2.47, 43.45], [1.53, 0.92, 43.01], [4.23, 2.36, 43.15], [3.29, 0.63, 43.18], [0.67, 5.3, 41.84], [1.46, 3.46, 41.8], [4.06, 5.27, 41.74], [3.51, 3.5, 41.64], [3.51, 0.75, 40.22], [4.08, 2.53, 40.12], [1.45, 0.67, 40.09], [0.69, 2.58, 40.05], [3.32, 3.32, 38.63], [4.08, 5.23, 38.55], [1.44, 3.37, 38.54], [0.87, 5.15, 38.45], [0.86, 2.4, 37.04], [1.44, 0.62, 36.95], [4.07, 2.48, 36.94], [3.32, 0.57, 36.86], [0.68, 5.33, 35.45], [1.44, 3.42, 35.36], [4.08, 5.28, 35.36], [3.5, 3.5, 35.26], [3.5, 0.75, 33.86], [4.08, 2.53, 33.77], [1.44, 0.67, 33.76], [0.68, 2.58, 33.67], [3.32, 3.32, 32.26], [4.08, 5.23, 32.18], [1.44, 3.37, 32.17], [0.87, 5.15, 32.08], [0.86, 2.4, 30.67], [1.43, 0.62, 30.58], [4.08, 2.48, 30.59], [3.31, 0.58, 30.51], [0.71, 5.32, 29.07], [1.5, 3.42, 29.01], [4.11, 5.28, 28.99], [3.56, 3.5, 28.91], [3.44, 0.83, 27.56], [4.17, 2.55, 27.42], [1.38, 0.7, 27.34], [0.78, 2.6, 27.3], [3.54, 3.36, 25.91], [4.37, 5.23, 25.79], [1.66, 3.43, 25.84], [1.1, 5.13, 25.6]], "largest_force_eV_per_A": 0.041}, "run_times": ["structure search with the learned potential PET-MAD and D3 (160 atoms): 995 s on 16 vCPUs (AMD EPYC).", "r²SCAN+rVV10 potentials and edges of a bulk crystal in our DFT code, 2 runs (8 to 16 atoms): 9 to 10 s each on 16 vCPUs (AMD EPYC).", "HSE06 band edges of a bulk crystal in our DFT code, 2 runs (8 to 16 atoms): 15 to 16 s each on 16 vCPUs (AMD EPYC).", "r²SCAN+rVV10 relaxation of a slab in our DFT code, 7 runs (64 to 160 atoms): 67 to 603 s each on 16 vCPUs (AMD EPYC, Intel Xeon).", "r²SCAN+rVV10 single point of a slab in our DFT code, 7 runs (64 to 160 atoms): 44 to 339 s each on 16 vCPUs (Intel Xeon)."]}